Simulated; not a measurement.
{"material": "C2/c Nb₂O₅(111) on P2/c ScNbO₄(010)", "family": "junctions of semiconductors and insulators", "design": {"substrate": "ScNbO4", "film": "Nb2O5", "fit": 1}, "method": "One abrupt interface between two stoichiometric slabs in vacuum, at 0 K, with the film strained to the substrate. Indices are on the axes of each space group's standard setting. Each crystal was relaxed beforehand in r²SCAN+rVV10 in VASP. The learned potential PET-MAD ranked its faces and endings, and with D3 chose the arrangement, and but for magnetic metals and some other magnets set the film's thinning and inner displacements and each slab's far face, which DFT holds as they are. r²SCAN+rVV10 in our DFT code (PAW, 480 eV, dipole correction) relaxed up to 6 Å on each side of the interface, and the same atoms of each slab alone, for up to three pairs of endings. The values are those of the pair with the highest work of separation less the cost of its two cuts, which is the potential's less what the bare slabs gain in DFT. Band edges are those of the unstrained bulk crystals in HSE06, plus any spin–orbit shift from r²SCAN in VASP, lined up by the atoms' potentials in each slab's middle, and followed to the interface along any field there.", "check_against_measurements": {"summary": "The valence offsets were compared with published measurements on 103 pairs, whatever face was measured, and the conduction offsets on 40, many of them derived from measured gaps. They were 0.91 and 0.93 eV off (root mean square). Half of the valence offsets were within 0.38 eV, but 19 missed by over 1 eV, and the worst by 3.9 eV. Sorted afterwards, those with a face that is said to be made neutral by a partly filled plane, or with a warning of a field, did no better than predicting no change, and those with a gap of over 6 eV were about 1.2 eV off. The work and the dipole are unchecked. About a fifth of the library was added after this comparison: most of its magnets, ordered alloys and semimetals, every crystal of over 24 atoms, and those with Pr, Nd or a noble gas.", "properties": {"valence offset": {"bar": "missed, with a mean error in a change of 0.92 eV, against a bar of 0.35 and 1.76 for predicting no change", "least_change_taken_as_resolved": "0.95 eV"}, "conduction offset": {"bar": "missed, with a mean error in a change of 0.70 eV, against a bar of 0.35 and 1.42 for predicting no change", "least_change_taken_as_resolved": "0.95 eV"}}}, "known_limit": "Our DFT code often warns that a k-mesh, which is shifted off Γ, lacks the crystal's symmetry. For 107 bulk crystals with that warning, the HSE06 gaps were within 0.1 eV of VASP's. Its effect on the slabs is untested.", "warnings": ["Nothing tests how far the two crystals would react in time, or whether this interface could be grown. Other faces, endings or oxygen contents can give very different values."], "substrate": {"formula": "ScNbO4", "space_group": "P2/c", "lattice_lengths_A": [4.818, 5.673, 5.089], "face": "(010)", "cells_in_the_ending": 1, "outer_planes_before_relaxing": "O₂, Sc at 0.4 Å, Nb at 1.2 Å, O₂ at 1.6 Å", "on_the_relaxed_bare_face": "each element's outermost atom lies at a depth of 0.0 Å for O, 0.6 Å for Sc and 1.1 Å for Nb", "hse06_gap_eV": 5.14, "r2scan_rvv10_gap_without_spin_orbit_coupling_eV": 4.0, "spin_orbit_coupling_included": true, "bare_ionisation_energy_eV": 8.06, "bare_electron_affinity_eV": 2.92}, "film": {"formula": "Nb2O5", "space_group": "C2/c", "lattice_lengths_A": [12.77, 4.868, 5.545], "face": "(111)", "cells_in_the_ending": 1, "outer_planes_before_relaxing": "O₂, O₂ at 0.7 Å, Nb₂ at 0.9 Å, O₂ at 1.3 Å", "on_the_relaxed_bare_face": "each element's outermost atom lies at a depth of 0.0 Å for O and 0.8 Å for Nb", "note": "The lattice lengths are the unstrained crystal's, and the bare levels the strained film's.", "hse06_gap_eV": 4.11, "r2scan_rvv10_gap_without_spin_orbit_coupling_eV": 3.09, "spin_orbit_coupling_included": true, "bare_ionisation_energy_eV": 8.43, "bare_electron_affinity_eV": 4.32}, "fit": "1 cell of Nb₂O₅(111) on 2 of ScNbO₄(010), with [1-10] along [101], in 49.0 Å² and 180 atoms; the film is strained by +1.5% and −4.1% in the plane and +0.6% along its normal", "values": {"valence_offset_eV": 0.06, "conduction_offset_eV": -0.97, "work_of_separation_J_per_m2": 1.0, "shortest_distance_across_A": 2.09, "interface_dipole_eV": 0.42, "alignment": "between types I and II, as the two valence edges are nearly level"}, "standard_errors": {}, "definitions": {"valence_offset_eV": "The film's valence edge less the substrate's.", "conduction_offset_eV": "The film's conduction edge less the substrate's.", "work_of_separation_J_per_m2": "The energy to part the interface into two relaxed slabs, with the film still strained.", "shortest_distance_across_A": "The shortest distance between an atom of the substrate and one of the film.", "interface_dipole_eV": "How far joining raises the film's levels against the substrate's, from where a common vacuum level puts them."}, "search": ["the learned potential PET-MAD, with D3's dispersion, relaxed 32 placings, and has a work of separation of 0.98 J/m² for this one", "ScNbO₄ ends, before relaxing and in one cell of its face, in O₂, Sc at 0.4 Å, Nb at 1.2 Å, O₂ at 1.6 Å", "Nb₂O₅ ends, before relaxing and in one cell of its face, in O₂, O₂ at 0.7 Å, Nb₂ at 0.9 Å, O₂ at 1.3 Å"], "other_endings": [], "bonding": "shortest distance across 2.09 Å (Nb–O, the film's atom first); contacts within 1.17 times their covalent radii and 0.7 Å of both atoms' shortest: Nb–O 4.1 per nm² at 2.09–2.20 Å, O–Sc 6.1 per nm² at 2.09–2.31 Å", "structure": {"cell_A": [[-4.716, 5.088, 0.0], [-4.919, -5.088, 0.0], [0.0, 0.0, 56.0]], "symbols": "O O Sc Nb O O O O Nb Sc O O O O Sc Nb O O O O Nb Sc O O O O Sc Nb O O O O Nb Sc O O O O Sc Nb O O O O Nb Sc O O O O Sc Nb O O O O Nb Sc O O O O Sc Nb O O O O Nb Sc O O O O Sc Nb O O O O Nb Sc O O O O Sc Nb O O O O Nb Sc O O O O O O Nb Nb O O Nb Nb O O O O O O O O Nb Nb O O Nb Nb O O O O O O O O Nb Nb O O Nb Nb O O O O O O O O Nb Nb O O Nb Nb O O O O O O O O Nb Nb O O Nb Nb O O O O O O O O Nb Nb O O Nb Nb O O O O", "substrate_atoms": 96, "positions_from_the_learned_potential_A": [[-8.39, -0.25, 6.97], [-6.12, -2.28, 6.97], [-4.8, 1.28, 7.62], [-7.26, -1.26, 8.03], [-3.46, 2.3, 8.61], [-1.32, 0.25, 8.6], [-6.19, -2.28, 9.74], [-8.31, -0.26, 9.74], [-2.38, 1.28, 10.25], [-4.84, -1.27, 10.94], [-1.13, 0.46, 11.38], [-3.64, 2.09, 11.38], [-8.51, -0.47, 12.63], [-6.0, -2.07, 12.63], [-4.79, 1.27, 13.03], [-7.25, -1.27, 13.78], [-3.42, 2.23, 14.23], [-1.35, 0.31, 14.23], [-6.22, -2.23, 15.42], [-8.29, -0.31, 15.42], [-2.38, 1.27, 15.87], [-4.84, -1.27, 16.62], [-1.13, 0.47, 17.02], [-3.64, 2.07, 17.02], [-8.51, -0.47, 18.3], [-6.0, -2.07, 18.3], [-4.79, 1.27, 18.7], [-7.25, -1.27, 19.45], [-3.42, 2.23, 19.9], [-1.35, 0.31, 19.9], [-6.22, -2.23, 21.09], [-8.29, -0.31, 21.09], [-2.38, 1.27, 21.54], [-4.84, -1.27, 22.3], [-1.13, 0.47, 22.69], [-3.64, 2.07, 22.69], [-8.52, -0.46, 23.96], [-5.99, -2.07, 23.97], [-4.78, 1.27, 24.32], [-7.26, -1.26, 25.12], [-3.44, 2.24, 25.51], [-1.42, 0.34, 25.51], [-6.29, -2.22, 26.73], [-8.26, -0.25, 26.72], [-2.55, 1.27, 27.19], [-4.81, -1.6, 27.89], [-1.17, 0.6, 28.15], [-3.84, 2.11, 28.28], [-3.58, -0.25, 6.97], [-6.02, 2.81, 6.97], [-4.9, -3.81, 7.62], [-2.44, -1.26, 8.03], [-3.56, -2.78, 8.61], [-6.14, 0.25, 8.6], [-6.09, 2.81, 9.74], [-3.5, -0.26, 9.74], [-7.2, 1.28, 10.25], [-4.74, 3.82, 10.94], [-5.95, 0.46, 11.38], [-3.74, -3.0, 11.38], [-3.69, -0.47, 12.63], [-5.9, 3.02, 12.63], [-4.89, -3.82, 13.03], [-2.43, -1.27, 13.78], [-3.52, -2.86, 14.23], [-6.17, 0.31, 14.23], [-6.11, 2.86, 15.42], [-3.47, -0.31, 15.42], [-7.2, 1.27, 15.87], [-4.74, 3.82, 16.62], [-5.95, 0.47, 17.02], [-3.74, -3.02, 17.02], [-3.69, -0.47, 18.3], [-5.9, 3.02, 18.3], [-4.89, -3.82, 18.7], [-2.43, -1.27, 19.45], [-3.52, -2.86, 19.9], [-6.17, 0.31, 19.9], [-6.11, 2.86, 21.09], [-3.47, -0.31, 21.09], [-7.2, 1.27, 21.54], [-4.74, 3.82, 22.3], [-5.95, 0.47, 22.69], [-3.74, -3.02, 22.69], [-3.7, -0.5, 23.97], [-5.9, 3.01, 23.96], [-4.89, -3.81, 24.4], [-2.42, -1.27, 25.13], [-3.52, -2.84, 25.63], [-6.12, 0.31, 25.54], [-6.03, 2.92, 26.8], [-3.51, -0.39, 26.83], [-7.01, 1.27, 27.21], [-4.68, 4.08, 27.99], [-5.96, 0.19, 28.44], [-3.45, -3.06, 28.37], [-0.8, -0.12, 49.03], [-3.22, 1.79, 48.84], [-5.49, -2.36, 48.42], [-7.79, -0.34, 48.24], [-4.45, -3.95, 48.18], [-1.73, -1.35, 47.94], [-2.83, -2.7, 48.56], [-5.22, 0.31, 47.63], [-6.38, -1.06, 47.29], [-3.75, 1.52, 47.23], [-5.08, 2.98, 47.01], [-2.77, -0.3, 46.82], [-4.87, -4.18, 46.49], [-2.24, 2.39, 46.25], [-4.87, -1.66, 45.68], [-7.07, -0.14, 45.53], [-4.4, 0.98, 45.02], [-6.87, 2.78, 44.8], [-3.43, -0.83, 44.7], [-5.84, -3.21, 44.7], [-1.88, 0.35, 44.41], [-4.25, 3.67, 44.24], [-5.31, 2.23, 43.88], [-7.72, -0.18, 43.85], [-4.25, -3.81, 43.83], [-6.71, -2.07, 43.48], [-4.05, -0.94, 43.03], [-6.19, 0.61, 42.89], [-3.93, 1.65, 42.32], [-6.08, 3.19, 42.18], [-8.33, -0.76, 41.74], [-1.16, 1.02, 41.45], [-2.44, 2.48, 41.4], [-4.81, 0.02, 41.34], [-5.87, -1.4, 40.97], [-3.46, -3.19, 40.92], [-4.51, -4.61, 40.55], [-1.96, -1.98, 40.49], [-3.25, -0.53, 40.43], [-5.71, 1.26, 40.15], [-3.04, 2.39, 39.7], [-5.19, 3.93, 39.56], [-7.84, -0.11, 39.0], [-5.28, -3.66, 38.86], [-2.62, -2.53, 38.41], [-5.07, -0.74, 38.12], [-6.35, 0.72, 38.07], [-3.8, 3.34, 38.01], [-4.86, 1.92, 37.64], [-2.46, 0.14, 37.59], [-3.51, -1.29, 37.22], [-5.88, -3.74, 37.16], [-7.17, -2.29, 37.11], [-4.71, 4.58, 36.82], [-6.96, 0.63, 36.38], [-4.39, -2.92, 36.23], [-2.12, -1.88, 35.67], [-4.28, -0.33, 35.53], [-1.61, 0.8, 35.08], [-4.04, 2.56, 34.79], [-5.29, 4.0, 34.8], [-7.76, 1.62, 34.68], [-8.77, 0.15, 34.31], [-6.36, -1.63, 34.29], [-2.45, 2.02, 33.87], [-4.91, -0.33, 33.85], [-6.19, 1.11, 33.79], [-3.94, -2.28, 33.41], [-1.16, -1.2, 33.06], [-3.38, 0.38, 32.95], [-5.96, -3.68, 32.32], [-3.29, 2.91, 32.14], [-5.68, -0.87, 31.94], [-8.09, 0.9, 31.15], [-4.51, -2.71, 31.39], [-1.76, -0.31, 31.41], [-3.08, -1.54, 31.05], [-5.48, 1.49, 30.64], [-6.51, -0.1, 30.44], [-3.84, 2.45, 30.48], [-5.32, 4.05, 30.17], [-2.69, 0.98, 30.33], [-5.4, -1.99, 29.84], [-7.91, -1.09, 29.54]], "relaxed_positions_A": [[-8.39, -0.25, 6.97], [-6.12, -2.28, 6.97], [-4.8, 1.28, 7.62], [-7.26, -1.26, 8.03], [-3.46, 2.3, 8.61], [-1.32, 0.25, 8.6], [-6.19, -2.28, 9.74], [-8.31, -0.26, 9.74], [-2.38, 1.28, 10.25], [-4.84, -1.27, 10.94], [-1.13, 0.46, 11.38], [-3.64, 2.09, 11.38], [-8.51, -0.47, 12.63], [-6.0, -2.07, 12.63], [-4.79, 1.27, 13.03], [-7.25, -1.27, 13.78], [-3.42, 2.23, 14.23], [-1.35, 0.31, 14.23], [-6.22, -2.23, 15.42], [-8.29, -0.31, 15.42], [-2.38, 1.27, 15.87], [-4.84, -1.27, 16.62], [-1.13, 0.47, 17.02], [-3.64, 2.07, 17.02], [-8.51, -0.47, 18.3], [-6.0, -2.07, 18.3], [-4.79, 1.27, 18.7], [-7.25, -1.27, 19.45], [-3.42, 2.23, 19.9], [-1.35, 0.31, 19.9], [-6.22, -2.23, 21.09], [-8.29, -0.31, 21.09], [-2.38, 1.27, 21.54], [-4.84, -1.27, 22.3], [-1.13, 0.47, 22.69], [-3.64, 2.07, 22.69], [-8.52, -0.46, 23.97], [-6.0, -2.07, 23.97], [-4.78, 1.27, 24.32], [-7.25, -1.26, 25.12], [-3.44, 2.24, 25.52], [-1.42, 0.34, 25.52], [-6.29, -2.21, 26.74], [-8.26, -0.25, 26.73], [-2.55, 1.28, 27.19], [-4.81, -1.62, 27.88], [-1.16, 0.63, 28.16], [-3.85, 2.11, 28.29], [-3.58, -0.25, 6.97], [-6.02, 2.81, 6.97], [-4.9, -3.81, 7.62], [-2.44, -1.26, 8.03], [-3.56, -2.78, 8.61], [-6.14, 0.25, 8.6], [-6.09, 2.81, 9.74], [-3.5, -0.26, 9.74], [-7.2, 1.28, 10.25], [-4.74, 3.82, 10.94], [-5.95, 0.46, 11.38], [-3.74, -3.0, 11.38], [-3.69, -0.47, 12.63], [-5.9, 3.02, 12.63], [-4.89, -3.82, 13.03], [-2.43, -1.27, 13.78], [-3.52, -2.86, 14.23], [-6.17, 0.31, 14.23], [-6.11, 2.86, 15.42], [-3.47, -0.31, 15.42], [-7.2, 1.27, 15.87], [-4.74, 3.82, 16.62], [-5.95, 0.47, 17.02], [-3.74, -3.02, 17.02], [-3.69, -0.47, 18.3], [-5.9, 3.02, 18.3], [-4.89, -3.82, 18.7], [-2.43, -1.27, 19.45], [-3.52, -2.86, 19.9], [-6.17, 0.31, 19.9], [-6.11, 2.86, 21.09], [-3.47, -0.31, 21.09], [-7.2, 1.27, 21.54], [-4.74, 3.82, 22.3], [-5.95, 0.47, 22.69], [-3.74, -3.02, 22.69], [-3.7, -0.5, 23.98], [-5.91, 3.01, 23.97], [-4.89, -3.81, 24.4], [-2.43, -1.28, 25.14], [-3.52, -2.85, 25.65], [-6.11, 0.31, 25.55], [-6.03, 2.91, 26.81], [-3.51, -0.39, 26.85], [-7.0, 1.26, 27.22], [-4.7, 4.09, 27.98], [-5.95, 0.17, 28.45], [-3.43, -3.06, 28.4], [-0.79, -0.13, 49.02], [-3.22, 1.78, 48.83], [-5.49, -2.36, 48.41], [-7.78, -0.35, 48.23], [-4.44, -3.95, 48.17], [-1.72, -1.36, 47.93], [-2.83, -2.71, 48.56], [-5.22, 0.3, 47.62], [-6.38, -1.06, 47.28], [-3.74, 1.52, 47.23], [-5.07, 2.97, 47.01], [-2.77, -0.31, 46.82], [-4.87, -4.18, 46.48], [-2.24, 2.38, 46.24], [-4.87, -1.67, 45.67], [-7.06, -0.15, 45.52], [-4.4, 0.98, 45.01], [-6.86, 2.77, 44.8], [-3.43, -0.83, 44.69], [-5.83, -3.22, 44.69], [-1.87, 0.34, 44.4], [-4.25, 3.67, 44.23], [-5.31, 2.22, 43.87], [-7.72, -0.18, 43.84], [-4.25, -3.82, 43.82], [-6.71, -2.08, 43.47], [-4.04, -0.94, 43.02], [-6.19, 0.6, 42.88], [-3.92, 1.64, 42.31], [-6.07, 3.19, 42.17], [-8.33, -0.77, 41.73], [-1.15, 1.01, 41.44], [-2.43, 2.47, 41.39], [-4.8, 0.01, 41.33], [-5.86, -1.41, 40.96], [-3.45, -3.2, 40.91], [-4.51, -4.62, 40.54], [-1.96, -1.99, 40.48], [-3.24, -0.54, 40.43], [-5.71, 1.25, 40.14], [-3.04, 2.38, 39.7], [-5.19, 3.93, 39.55], [-7.84, -0.12, 38.99], [-5.27, -3.66, 38.85], [-2.61, -2.53, 38.4], [-5.07, -0.75, 38.12], [-6.35, 0.71, 38.06], [-3.8, 3.34, 38.0], [-4.86, 1.91, 37.63], [-2.45, 0.13, 37.58], [-3.51, -1.29, 37.21], [-5.88, -3.75, 37.16], [-7.16, -2.3, 37.1], [-4.7, 4.58, 36.81], [-6.95, 0.62, 36.37], [-4.39, -2.92, 36.22], [-2.12, -1.88, 35.66], [-4.27, -0.34, 35.52], [-1.61, 0.79, 35.08], [-4.04, 2.55, 34.79], [-5.29, 4.0, 34.78], [-7.76, 1.63, 34.66], [-8.76, 0.14, 34.31], [-6.36, -1.63, 34.29], [-2.45, 2.02, 33.85], [-4.91, -0.33, 33.84], [-6.18, 1.13, 33.78], [-3.93, -2.28, 33.42], [-1.15, -1.2, 33.05], [-3.38, 0.37, 32.94], [-5.96, -3.68, 32.33], [-3.27, 2.91, 32.14], [-5.65, -0.88, 31.94], [-8.09, 0.9, 31.18], [-4.52, -2.72, 31.39], [-1.78, -0.31, 31.39], [-3.08, -1.55, 31.04], [-5.49, 1.49, 30.64], [-6.51, -0.11, 30.44], [-3.85, 2.45, 30.47], [-5.33, 4.05, 30.16], [-2.69, 0.98, 30.32], [-5.42, -2.01, 29.85], [-7.92, -1.08, 29.55]], "largest_force_eV_per_A": 0.045}, "run_times": ["structure search with the learned potential PET-MAD and D3 (180 atoms): 480 s on 16 vCPUs (AMD EPYC).", "r²SCAN+rVV10 potentials and edges of a bulk crystal in our DFT code, 2 runs (12 to 14 atoms): 5 to 8 s each on 16 vCPUs (AMD EPYC, Intel Xeon).", "HSE06 band edges of a bulk crystal in our DFT code, 2 runs (12 to 14 atoms): 7 to 19 s each on 16 vCPUs (AMD EPYC, Intel Xeon).", "r²SCAN+rVV10 relaxation of a slab in our DFT code, 3 runs (84 to 180 atoms): 42 to 358 s each on 16 vCPUs (Intel Xeon).", "r²SCAN+rVV10 single point of a slab in our DFT code, 3 runs (84 to 180 atoms): 64 to 495 s each on 16 vCPUs (AMD EPYC, Intel Xeon)."]}